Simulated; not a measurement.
{"material": "amorphous As₄₄Se₅₆", "family": "chalcogenide glasses", "design": {"Ge": 0, "As": 44, "Sb": 0, "Si": 0, "Ga": 0, "chalcogens": {"Se": 100}}, "nominal_atomic_percent": {"As": 44, "Se": 56.0}, "method": "One small cell of this glass, which a learned potential quenched from the melt. r²SCAN-D3 in the DFT code relaxed the atoms without spin, in a cell whose volume the potential had set, and HSE06 was run on the result. A gap lies between a cell's highest filled and lowest empty levels at Γ. The gap without tail states leaves about four orbitals per hundred atoms out of each band. The formation energy is from the elements' crystals, with no correction. The quench is many orders of magnitude faster than any real melt's, and the glass has no hydrogen or pores, so a deposited film may be denser or lighter. This composition may crystallise or unmix when it is really melted. In tests r²SCAN-D3 lowered the potential's resting cells by 20 to 75 meV/atom, so the potential's structures are approximate.", "check_against_measurements": "None of these values has been checked against measurements.", "atoms_in_the_cell": {"As": 36, "Se": 46}, "shows_crystalline_order": false, "formation_energy_ev_per_atom": -0.031, "r2scan_gap_ev": 1.457, "r2scan_gap_without_tail_states_ev": 1.844, "hse06_gap_ev": 1.945, "hse06_gap_without_tail_states_ev": 2.356, "relaxation": {"converged": true, "steps": 22, "energy_change_ev": -1.818, "largest_force_left_ev_per_angstrom": 0.064}, "structure_from_the_learned_potential": {"cubic_cell_side_angstrom": 13.523, "positions_angstrom": {"As": [[12.833, 0.691, 5.196], [10.538, 0.516, 11.739], [0.866, 6.577, 6.599], [11.157, 10.521, 4.131], [8.852, 12.634, 8.804], [10.892, 0.324, 8.096], [6.683, 13.462, 6.061], [11.531, 12.376, 1.334], [9.667, 4.26, 6.086], [3.301, 8.642, 6.429], [4.706, 7.662, 10.276], [8.548, 10.373, 1.582], [3.81, 7.21, 2.498], [12.088, 11.632, 8.293], [13.142, 11.256, 11.854], [5.218, 11.797, 7.142], [6.234, 7.44, 2.364], [4.516, 1.408, 0.488], [0.229, 7.962, 4.543], [7.874, 0.131, 0.7], [9.811, 3.896, 2.845], [10.553, 6.986, 11.942], [5.435, 1.832, 7.166], [3.323, 4.254, 9.628], [6.556, 5.457, 7.622], [5.442, 13.121, 3.88], [1.095, 2.147, 2.349], [4.549, 6.339, 12.43], [0.41, 2.034, 8.345], [7.233, 9.867, 4.919], [3.883, 11.016, 10.117], [2.921, 12.493, 11.937], [10.338, 4.797, 13.118], [1.191, 5.22, 1.095], [2.576, 1.767, 5.294], [10.206, 3.879, 9.837]], "Se": [[5.186, 10.712, 3.978], [1.916, 9.656, 4.697], [2.429, 0.941, 7.567], [11.558, 5.903, 10.064], [7.19, 3.167, 8.177], [3.078, 13.116, 4.386], [10.299, 10.947, 9.773], [11.778, 2.482, 11.035], [1.355, 4.354, 3.34], [9.885, 1.427, 0.395], [11.013, 5.328, 4.369], [8.552, 12.511, 2.768], [12.998, 2.839, 6.285], [8.778, 6.243, 7.098], [7.997, 3.634, 4.446], [1.752, 10.57, 12.756], [13.127, 13.253, 13.235], [6.585, 1.947, 1.654], [8.841, 5.5, 1.338], [12.358, 1.567, 3.01], [5.418, 12.706, 9.369], [0.327, 12.346, 9.81], [9.929, 8.859, 2.884], [6.514, 7.565, 4.746], [4.736, 2.947, 5.182], [12.982, 10.795, 2.529], [10.178, 10.949, 13.407], [1.53, 8.37, 8.047], [2.515, 5.433, 11.563], [3.403, 7.968, 0.245], [5.505, 9.696, 11.293], [6.838, 10.04, 7.312], [8.362, 0.582, 10.665], [0.52, 3.079, 0.207], [3.139, 6.289, 5.876], [10.503, 0.235, 5.741], [5.182, 5.278, 2.252], [12.607, 7.712, 13.02], [8.592, 4.178, 11.593], [5.325, 2.417, 11.964], [3.41, 2.057, 10.653], [12.566, 6.364, 1.427], [4.799, 12.564, 13.476], [11.975, 8.966, 5.798], [1.065, 4.3, 8.841], [6.756, 6.523, 9.809]]}}, "structure_relaxed_by_dft": {"cubic_cell_side_angstrom": 13.523, "positions_angstrom": {"As": [[12.916, 0.717, 4.916], [10.76, 0.341, 11.426], [0.376, 6.808, 6.51], [10.449, 10.535, 4.027], [9.358, 12.349, 8.453], [11.476, 13.452, 7.845], [6.628, 0.166, 6.783], [11.237, 12.422, 1.286], [9.559, 4.431, 5.868], [2.745, 8.986, 7.057], [4.798, 7.557, 10.335], [8.497, 9.982, 0.944], [3.494, 7.285, 2.457], [12.615, 11.229, 8.225], [13.171, 11.185, 11.905], [5.122, 11.892, 7.528], [5.851, 7.739, 2.981], [4.303, 1.047, 0.613], [13.452, 8.54, 4.737], [7.773, 13.388, 13.5], [9.81, 4.267, 2.579], [10.882, 6.876, 11.62], [5.341, 2.121, 7.685], [3.157, 4.168, 10.079], [6.715, 5.647, 7.899], [6.133, 13.4, 4.356], [1.018, 2.193, 2.364], [4.244, 6.226, 12.408], [0.782, 1.943, 8.128], [7.294, 9.74, 5.569], [3.88, 10.918, 10.381], [2.889, 12.076, 12.312], [10.435, 4.833, 12.913], [1.463, 5.217, 1.009], [2.855, 1.906, 5.116], [10.725, 3.68, 9.622]], "Se": [[5.522, 11.042, 4.541], [1.528, 10.209, 5.356], [2.486, 0.541, 7.055], [12.154, 5.637, 9.954], [7.441, 3.316, 8.022], [3.793, 0.145, 3.78], [10.677, 10.565, 9.481], [12.141, 2.29, 10.992], [1.417, 4.365, 3.308], [9.74, 1.278, 13.434], [10.954, 5.604, 4.248], [8.004, 12.087, 2.037], [13.046, 2.772, 6.231], [8.859, 6.403, 7.137], [7.973, 3.89, 4.089], [1.615, 10.098, 12.765], [13.152, 13.065, 13.456], [6.586, 1.668, 1.08], [8.775, 5.694, 0.887], [12.21, 1.754, 2.877], [5.248, 12.767, 9.752], [0.47, 12.371, 9.974], [9.496, 8.712, 2.721], [5.837, 7.826, 5.39], [4.765, 3.262, 5.65], [12.478, 10.961, 2.807], [10.314, 10.859, 13.153], [0.869, 8.194, 8.397], [1.981, 5.743, 11.536], [4.064, 8.155, 0.244], [5.656, 9.592, 11.281], [6.772, 10.12, 7.891], [8.748, 0.488, 10.096], [0.829, 3.063, 0.149], [2.755, 6.822, 5.98], [10.736, 13.518, 5.564], [5.085, 5.509, 2.639], [12.578, 7.78, 13.087], [8.951, 4.109, 11.147], [4.814, 1.937, 11.954], [2.726, 1.942, 10.814], [12.882, 6.368, 1.407], [4.641, 12.138, 0.414], [11.423, 9.257, 5.817], [1.75, 4.143, 8.153], [6.936, 6.492, 10.16]]}}, "run_times": ["a learned potential's quench at 0.5 K/ps in LAMMPS, 4 melts to a run, 4 runs (400 atoms): 6,730 to 6,791 s each on 4 vCPUs (AMD EPYC).", "a learned potential's quench of 6 small cells in LAMMPS (82 atoms): 247 s on 4 vCPUs (AMD EPYC).", "r²SCAN-D3 relaxation, 6 runs (81 to 82 atoms): 128 to 366 s each on 16 vCPUs (AMD EPYC, Intel Xeon).", "r²SCAN-D3 single point, 6 runs (81 to 82 atoms): 9 to 23 s each on 16 vCPUs (AMD EPYC, Intel Xeon).", "HSE06 single point, 6 runs (81 to 82 atoms): 33 to 43 s each on 16 vCPUs (AMD EPYC)."]}